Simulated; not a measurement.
{"series": "W clusters on bare α-Al₂O₃(0001)", "what_changes": "the number of atoms", "about": "These values are gathered from the members' own records, and the series may have further members that aren't given here. A pair of members is compared in the methods that have both. The methods disagree on it if two put it in opposite orders, each by more than any stated margin, and it's otherwise too close to tell if one is within that margin. Signs are counted likewise. A percentage is null where the mean size is within the margin. Agreement between methods doesn't show that they're right.", "quantities": [{"quantity": "heaped less flat, for the whole cluster (positive if flat is lower), in eV", "methods_and_checks": ["Slab DFT in our DFT code, on the lowest flat and heaped clusters that a search with learned potentials and DFT found. Each semilocal method relaxed those, and any hybrid's or VASP's values are single points. A positive binding is a gain. One that breaks or much stretches a bond of the slab counts as reacted, and is used only where no other was found, or where most clusters react. A cluster is heaped if an atom sits on top of others, or stands over 1.2 Å above one and clearly further from the slab, so an upright one counts. Any other is called flat, and can be tilted, puckered or even three-dimensional. Either may be a saddle. This method missed our own marks against measurements. In r²SCAN+rVV10, dimers' binding on metals had a median error of 47% (0.09 eV; always guessing the measured median gives 34%), too strong in 6 of 14, with the right sign in 10 of 11 changes over 0.1 eV. Lone atoms' binding, nearly all on metals, had a median error of 26% (0.53 eV; always guessing the measured median gives 15%), too strong in 21 of 26, with the right sign in 48 of 62 changes over 0.1 eV. Whether the flat cluster of six is the lower gave the observed wetting in 50 of 59 pairs, and wrongly said 'wets' in 9 and 'does not wet' in 0, while guessing that metals alone are wetted gets 50. No nitride, silica or passivated face was among these. The search can miss a form's lowest cluster, and the slab, its mesh or a sheet's cell can be too small. A search of twice the effort from another seed, on 25 random pairs whose surface mostly stays intact, ended over 0.1 eV lower for 8 of 129 structures and as much higher for 1 (by at most 1.2 eV, or 11% of that one's binding against free atoms). It found 6 forms that the first hadn't, and missed 3. With a denser mesh (and a metal one layer thicker) or a wider sheet, the binding per atom of 12 clusters of four against free atoms moved by at most 0.09 eV (2%). Heaped less flat moved by at most 0.11 eV (10% of its mean size), but for one case whose new search missed the lowest heap, by 2.0 eV."], "members": [{"member": "2 atoms", "note": "Its own record lists doubts.", "r²SCAN+rVV10": 1.24, "PBEsol": 1.47, "rev-vdW-DF2": 1.27, "HSE06+D3(BJ)": 1.3}, {"member": "3 atoms", "note": "Its flat form's atoms differ in height by 1.6 Å, so that form isn't a level layer. Its own record lists doubts.", "r²SCAN+rVV10": 0.4, "PBEsol": 0.36, "rev-vdW-DF2": 0.18}, {"member": "4 atoms", "note": "Its flat form's atoms differ in height by 1.6 Å, so that form isn't a level layer. Its own record lists doubts.", "r²SCAN+rVV10": -0.37, "PBEsol": -0.55, "rev-vdW-DF2": -0.52, "HSE06+D3(BJ)": -0.27}, {"member": "5 atoms", "note": "Its flat form's atoms differ in height by 1.6 Å, so that form isn't a level layer. Its own record lists doubts.", "r²SCAN+rVV10": -0.79, "PBEsol": -0.81, "rev-vdW-DF2": -0.78}, {"member": "6 atoms", "note": "Its flat form's atoms differ in height by 1.7 Å, so that form isn't a level layer.", "r²SCAN+rVV10": -0.27, "PBEsol": -0.66, "rev-vdW-DF2": -0.45, "HSE06+D3(BJ)": -0.11}], "agreement": {"margin": 0.05, "all methods": {"on_each_member's_sign": {"agree": 5, "disagree": 0}, "on_each_pair's_order": {"agree": 9, "disagree": 1}}, "PBEsol against r²SCAN+rVV10": {"on_each_member's_sign": {"agree": 5, "disagree": 0}, "on_each_pair's_order": {"agree": 9, "disagree": 1}, "mean_difference": -0.08, "mean_absolute_difference_as_percent_of_the_mean_size": 28.0, "mean_absolute_difference_in_changes_between_members_as_percent_of_their_mean_size": 29.0}, "rev-vdW-DF2 against r²SCAN+rVV10": {"on_each_member's_sign": {"agree": 5, "disagree": 0}, "on_each_pair's_order": {"agree": 10, "disagree": 0}, "mean_difference": -0.102, "mean_absolute_difference_as_percent_of_the_mean_size": 19.2, "mean_absolute_difference_in_changes_between_members_as_percent_of_their_mean_size": 14.3}, "HSE06+D3(BJ) against r²SCAN+rVV10": {"on_each_member's_sign": {"agree": 3, "disagree": 0}, "on_each_pair's_order": {"agree": 3, "disagree": 0}, "mean_difference": 0.107, "mean_absolute_difference_as_percent_of_the_mean_size": 17.0, "mean_absolute_difference_in_changes_between_members_as_percent_of_their_mean_size": 6.2}}}, {"quantity": "binding of the last atom, against a lone adatom, in eV", "methods_and_checks": ["Slab DFT in our DFT code, on the lowest flat and heaped clusters that a search with learned potentials and DFT found. Each semilocal method relaxed those, and any hybrid's or VASP's values are single points. A positive binding is a gain. One that breaks or much stretches a bond of the slab counts as reacted, and is used only where no other was found, or where most clusters react. A cluster is heaped if an atom sits on top of others, or stands over 1.2 Å above one and clearly further from the slab, so an upright one counts. Any other is called flat, and can be tilted, puckered or even three-dimensional. Either may be a saddle. This method missed our own marks against measurements. In r²SCAN+rVV10, dimers' binding on metals had a median error of 47% (0.09 eV; always guessing the measured median gives 34%), too strong in 6 of 14, with the right sign in 10 of 11 changes over 0.1 eV. Lone atoms' binding, nearly all on metals, had a median error of 26% (0.53 eV; always guessing the measured median gives 15%), too strong in 21 of 26, with the right sign in 48 of 62 changes over 0.1 eV. Whether the flat cluster of six is the lower gave the observed wetting in 50 of 59 pairs, and wrongly said 'wets' in 9 and 'does not wet' in 0, while guessing that metals alone are wetted gets 50. No nitride, silica or passivated face was among these. The search can miss a form's lowest cluster, and the slab, its mesh or a sheet's cell can be too small. A search of twice the effort from another seed, on 25 random pairs whose surface mostly stays intact, ended over 0.1 eV lower for 8 of 129 structures and as much higher for 1 (by at most 1.2 eV, or 11% of that one's binding against free atoms). It found 6 forms that the first hadn't, and missed 3. With a denser mesh (and a metal one layer thicker) or a wider sheet, the binding per atom of 12 clusters of four against free atoms moved by at most 0.09 eV (2%). Heaped less flat moved by at most 0.11 eV (10% of its mean size), but for one case whose new search missed the lowest heap, by 2.0 eV."], "members": [{"member": "2 atoms", "note": "Its own record lists doubts.", "r²SCAN+rVV10": 2.92, "PBEsol": 3.69, "rev-vdW-DF2": 3.46, "HSE06+D3(BJ)": 2.9}, {"member": "3 atoms", "note": "Its flat form's atoms differ in height by 1.6 Å, so that form isn't a level layer. Its own record lists doubts.", "r²SCAN+rVV10": 4.01, "PBEsol": 4.91, "rev-vdW-DF2": 4.54}, {"member": "4 atoms", "note": "Its flat form's atoms differ in height by 1.6 Å, so that form isn't a level layer. Its own record lists doubts.", "r²SCAN+rVV10": 4.05, "PBEsol": 4.64, "rev-vdW-DF2": 4.47}, {"member": "5 atoms", "note": "Its flat form's atoms differ in height by 1.6 Å, so that form isn't a level layer. Its own record lists doubts.", "r²SCAN+rVV10": 3.79, "PBEsol": 4.27, "rev-vdW-DF2": 3.95}, {"member": "6 atoms", "note": "Its flat form's atoms differ in height by 1.7 Å, so that form isn't a level layer.", "r²SCAN+rVV10": 4.09, "PBEsol": 4.66, "rev-vdW-DF2": 4.32}], "agreement": {"margin": 0.05, "all methods": {"on_each_member's_sign": {"agree": 5, "disagree": 0}, "on_each_pair's_order": {"agree": 7, "disagree": 1, "too_close_to_tell": 2}}, "PBEsol against r²SCAN+rVV10": {"on_each_member's_sign": {"agree": 5, "disagree": 0}, "on_each_pair's_order": {"agree": 7, "disagree": 1, "too_close_to_tell": 2}, "mean_difference": 0.662, "mean_absolute_difference_as_percent_of_the_mean_size": 17.6, "mean_absolute_difference_in_changes_between_members_as_percent_of_their_mean_size": 40.0}, "rev-vdW-DF2 against r²SCAN+rVV10": {"on_each_member's_sign": {"agree": 5, "disagree": 0}, "on_each_pair's_order": {"agree": 7, "disagree": 1, "too_close_to_tell": 2}, "mean_difference": 0.376, "mean_absolute_difference_as_percent_of_the_mean_size": 10.0, "mean_absolute_difference_in_changes_between_members_as_percent_of_their_mean_size": 40.8}}}, {"quantity": "energy per atom over the bulk metal, in eV", "methods_and_checks": ["Slab DFT in our DFT code, on the lowest flat and heaped clusters that a search with learned potentials and DFT found. Each semilocal method relaxed those, and any hybrid's or VASP's values are single points. A positive binding is a gain. One that breaks or much stretches a bond of the slab counts as reacted, and is used only where no other was found, or where most clusters react. A cluster is heaped if an atom sits on top of others, or stands over 1.2 Å above one and clearly further from the slab, so an upright one counts. Any other is called flat, and can be tilted, puckered or even three-dimensional. Either may be a saddle. This method missed our own marks against measurements. In r²SCAN+rVV10, dimers' binding on metals had a median error of 47% (0.09 eV; always guessing the measured median gives 34%), too strong in 6 of 14, with the right sign in 10 of 11 changes over 0.1 eV. Lone atoms' binding, nearly all on metals, had a median error of 26% (0.53 eV; always guessing the measured median gives 15%), too strong in 21 of 26, with the right sign in 48 of 62 changes over 0.1 eV. Whether the flat cluster of six is the lower gave the observed wetting in 50 of 59 pairs, and wrongly said 'wets' in 9 and 'does not wet' in 0, while guessing that metals alone are wetted gets 50. No nitride, silica or passivated face was among these. The search can miss a form's lowest cluster, and the slab, its mesh or a sheet's cell can be too small. A search of twice the effort from another seed, on 25 random pairs whose surface mostly stays intact, ended over 0.1 eV lower for 8 of 129 structures and as much higher for 1 (by at most 1.2 eV, or 11% of that one's binding against free atoms). It found 6 forms that the first hadn't, and missed 3. With a denser mesh (and a metal one layer thicker) or a wider sheet, the binding per atom of 12 clusters of four against free atoms moved by at most 0.09 eV (2%). Heaped less flat moved by at most 0.11 eV (10% of its mean size), but for one case whose new search missed the lowest heap, by 2.0 eV."], "members": [{"member": "2 atoms", "note": "Its own record lists doubts.", "r²SCAN+rVV10": 4.65, "PBEsol": 4.75, "rev-vdW-DF2": 4.48}, {"member": "3 atoms", "note": "Its flat form's atoms differ in height by 1.6 Å, so that form isn't a level layer. Its own record lists doubts.", "r²SCAN+rVV10": 3.8, "PBEsol": 3.73, "rev-vdW-DF2": 3.54}, {"member": "4 atoms", "note": "Its flat form's atoms differ in height by 1.6 Å, so that form isn't a level layer. Its own record lists doubts.", "r²SCAN+rVV10": 3.36, "PBEsol": 3.29, "rev-vdW-DF2": 3.09}, {"member": "5 atoms", "note": "Its flat form's atoms differ in height by 1.6 Å, so that form isn't a level layer. Its own record lists doubts.", "r²SCAN+rVV10": 3.15, "PBEsol": 3.1, "rev-vdW-DF2": 2.92}, {"member": "6 atoms", "note": "Its flat form's atoms differ in height by 1.7 Å, so that form isn't a level layer.", "r²SCAN+rVV10": 2.97, "PBEsol": 2.9, "rev-vdW-DF2": 2.75}], "agreement": {"margin": 0.04, "all methods": {"on_each_member's_sign": {"agree": 5, "disagree": 0}, "on_each_pair's_order": {"agree": 10, "disagree": 0}}, "PBEsol against r²SCAN+rVV10": {"on_each_member's_sign": {"agree": 5, "disagree": 0}, "on_each_pair's_order": {"agree": 10, "disagree": 0}, "mean_difference": -0.032, "mean_absolute_difference_as_percent_of_the_mean_size": 2.0, "mean_absolute_difference_in_changes_between_members_as_percent_of_their_mean_size": 9.0}, "rev-vdW-DF2 against r²SCAN+rVV10": {"on_each_member's_sign": {"agree": 5, "disagree": 0}, "on_each_pair's_order": {"agree": 10, "disagree": 0}, "mean_difference": -0.23, "mean_absolute_difference_as_percent_of_the_mean_size": 6.4, "mean_absolute_difference_in_changes_between_members_as_percent_of_their_mean_size": 6.0}}}]}